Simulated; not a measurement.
{"material": "Ia-3 Mg₃P₂(110) on F-43m ZnTe(110)", "family": "junctions of semiconductors and insulators", "design": {"substrate": "ZnTe", "film": "Mg3P2", "fit": 1}, "method": "One abrupt interface between two stoichiometric slabs in vacuum, at 0 K, with the film strained to the substrate. Indices are on the axes of each space group's standard setting. Each crystal was relaxed beforehand in r²SCAN+rVV10 in VASP. The learned potential PET-MAD ranked its faces and endings, and with D3 chose the arrangement, and but for magnetic metals and some other magnets set the film's thinning and inner displacements and each slab's far face, which DFT holds as they are. r²SCAN+rVV10 in our DFT code (PAW, 480 eV, dipole correction) relaxed up to 6 Å on each side of the interface, and the same atoms of each slab alone, for up to three pairs of endings. The values are those of the pair with the highest work of separation less the cost of its two cuts, which is the potential's less what the bare slabs gain in DFT. Band edges are those of the unstrained bulk crystals in HSE06, plus any spin–orbit shift from r²SCAN in VASP, lined up by the atoms' potentials in each slab's middle, and followed to the interface along any field there.", "check_against_measurements": {"summary": "The valence offsets were compared with published measurements on 103 pairs, whatever face was measured, and the conduction offsets on 40, many of them derived from measured gaps. They were 0.91 and 0.93 eV off (root mean square). Half of the valence offsets were within 0.38 eV, but 19 missed by over 1 eV, and the worst by 3.9 eV. Sorted afterwards, those with a face that is said to be made neutral by a partly filled plane, or with a warning of a field, did no better than predicting no change, and those with a gap of over 6 eV were about 1.2 eV off. The work and the dipole are unchecked. About a fifth of the library was added after this comparison: most of its magnets, ordered alloys and semimetals, every crystal of over 24 atoms, and those with Pr, Nd or a noble gas.", "properties": {"valence offset": {"bar": "missed, with a mean error in a change of 0.92 eV, against a bar of 0.35 and 1.76 for predicting no change", "least_change_taken_as_resolved": "0.95 eV"}, "conduction offset": {"bar": "missed, with a mean error in a change of 0.70 eV, against a bar of 0.35 and 1.42 for predicting no change", "least_change_taken_as_resolved": "0.95 eV"}}}, "known_limit": "Our DFT code often warns that a k-mesh, which is shifted off Γ, lacks the crystal's symmetry. For 107 bulk crystals with that warning, the HSE06 gaps were within 0.1 eV of VASP's. Its effect on the slabs is untested.", "warnings": ["Only those faces of Mg₃P₂ that have small cells were tried, so it may have one of lower energy.", "Nothing tests how far the two crystals would react in time, or whether this interface could be grown. Other faces, endings or oxygen contents can give very different values."], "substrate": {"formula": "ZnTe", "space_group": "F-43m", "lattice_lengths_A": [6.085, 6.085, 6.085], "face": "(110)", "cells_in_the_ending": 1, "outer_planes_before_relaxing": "ZnTe, ZnTe at 2.2 Å", "on_the_relaxed_bare_face": "each element's outermost atom lies at a depth of 0.0 Å for Te and 0.7 Å for Zn", "hse06_gap_eV": 2.03, "r2scan_rvv10_gap_without_spin_orbit_coupling_eV": 1.83, "spin_orbit_coupling_included": true, "bare_ionisation_energy_eV": 5.37, "bare_electron_affinity_eV": 3.34}, "film": {"formula": "Mg3P2", "space_group": "Ia-3", "lattice_lengths_A": [11.969, 11.969, 11.969], "face": "(110)", "cells_in_the_ending": 1, "outer_planes_before_relaxing": "Mg₄P₃, Mg₂P at 0.4 Å, Mg₃P₃ at 2.2 Å, Mg₃P at 2.5 Å", "on_the_relaxed_bare_face": "each element's outermost atom lies at a depth of 0.0 Å for P and 0.3 Å for Mg", "note": "The lattice lengths are the unstrained crystal's, and the bare levels the strained film's.", "hse06_gap_eV": 2.23, "r2scan_rvv10_gap_without_spin_orbit_coupling_eV": 1.91, "spin_orbit_coupling_included": false, "bare_ionisation_energy_eV": 5.59, "bare_electron_affinity_eV": 3.36}, "fit": "1 cell of Mg₃P₂(110) on 4 of ZnTe(110), with [1-1-1] along [1-1-1], in 104.7 Å² and 172 atoms; the film is strained by +1.7% and +1.7% in the plane and −0.9% along its normal", "values": {"valence_offset_eV": -0.85, "conduction_offset_eV": -0.65, "work_of_separation_J_per_m2": 1.23, "shortest_distance_across_A": 2.33, "interface_dipole_eV": -0.63, "alignment": "staggered (type II), with the lower conduction edge in Mg₃P₂ and the higher valence edge in ZnTe"}, "standard_errors": {}, "definitions": {"valence_offset_eV": "The film's valence edge less the substrate's.", "conduction_offset_eV": "The film's conduction edge less the substrate's.", "work_of_separation_J_per_m2": "The energy to part the interface into two relaxed slabs, with the film still strained.", "shortest_distance_across_A": "The shortest distance between an atom of the substrate and one of the film.", "interface_dipole_eV": "How far joining raises the film's levels against the substrate's, from where a common vacuum level puts them."}, "search": ["the learned potential PET-MAD, with D3's dispersion, relaxed 32 placings of 2 pairs of endings, and has a work of separation of 1.33 J/m² for this one", "ZnTe ends, before relaxing and in one cell of its face, in ZnTe, ZnTe at 2.2 Å", "Mg₃P₂ ends, before relaxing and in one cell of its face, in Mg₄P₃, Mg₂P at 0.4 Å, Mg₃P₃ at 2.2 Å, Mg₃P at 2.5 Å"], "other_endings": ["in the same DFT with Mg₃P₂ ending in Mg₃P₃, Mg₃P at 0.5 Å, Mg₄P₃ at 2.3 Å, Mg₂P at 2.5 Å, which ranks 0.07 J/m² behind: valence offset −0.88 eV, conduction offset −0.68 eV, dipole −0.74 eV and work of separation 1.16 J/m², with a bare ionisation energy of 5.51 eV for Mg₃P₂ and P–Zn nearest across (its joined cell's furthest atom, of Mg, moved 0.28 Å)"], "bonding": "shortest distance across 2.33 Å (P–Zn, the film's atom first); contacts within 1.17 times their covalent radii and 0.7 Å of both atoms' shortest: P–Zn 3.8 per nm² at 2.33–2.44 Å, Mg–Te 5.7 per nm² at 2.73–2.94 Å", "structure": {"cell_A": [[8.606, 6.085, 0.0], [-8.606, 6.085, 0.0], [0.0, 0.0, 51.84]], "symbols": "Zn Te Zn Te Zn Te Zn Te Zn Te Zn Te Zn Te Zn Te Zn Te Zn Te Zn Te Zn Te Zn Te Zn Te Zn Te Zn Te Zn Te Zn Te Zn Te Zn Te Zn Te Zn Te Zn Te Zn Te Zn Te Zn Te Zn Te Zn Te Zn Te Zn Te Zn Te Zn Te Zn Te Zn Te Zn Te Zn Te Mg Mg P Mg P P Mg P Mg Mg P Mg Mg Mg P P Mg Mg Mg P Mg Mg P Mg P P Mg P Mg Mg P Mg Mg Mg P P Mg Mg Mg P Mg Mg P Mg P P Mg P Mg Mg P Mg Mg Mg P P Mg Mg Mg P Mg Mg P Mg P P Mg P Mg Mg P Mg Mg Mg P P Mg Mg Mg P Mg Mg P Mg P P Mg P Mg Mg P Mg Mg Mg P P Mg Mg Mg P", "substrate_atoms": 72, "positions_from_the_learned_potential_A": [[-4.31, 5.62, 7.38], [-2.15, 10.49, 6.66], [-2.15, 9.14, 8.92], [-4.31, 7.61, 9.02], [4.3, 6.07, 11.17], [-2.15, 10.63, 11.12], [-2.15, 9.13, 13.29], [-4.3, 7.61, 13.29], [-4.3, 6.09, 15.44], [-2.15, 10.65, 15.44], [-2.15, 9.13, 17.59], [-4.3, 7.61, 17.59], [-4.3, 6.1, 19.77], [6.45, 4.58, 19.72], [-2.14, 9.05, 21.76], [-4.33, 7.6, 21.94], [-4.31, 6.14, 24.18], [-2.16, 10.58, 23.95], [-0.01, 11.7, 7.38], [2.15, 4.4, 6.66], [2.15, 3.06, 8.92], [-0.0, 1.53, 9.02], [0.0, 6.07, 11.17], [2.15, 4.55, 11.12], [2.15, 3.04, 13.29], [0.0, 1.52, 13.29], [0.0, 0.0, 15.44], [2.15, 4.56, 15.44], [2.15, 3.04, 17.59], [-0.0, 1.52, 17.59], [-0.0, 0.01, 19.75], [2.16, 4.57, 19.72], [2.15, 3.08, 21.87], [-0.01, 1.55, 21.88], [-0.01, 0.07, 24.05], [2.14, 4.65, 23.95], [-0.01, 5.62, 7.38], [2.15, 10.49, 6.66], [2.15, 9.14, 8.92], [-0.0, 7.61, 9.02], [0.0, 12.16, 11.17], [2.15, 10.63, 11.12], [2.15, 9.13, 13.29], [0.0, 7.61, 13.29], [0.0, 6.09, 15.44], [2.15, 10.65, 15.44], [2.15, 9.13, 17.59], [0.0, 7.61, 17.59], [0.0, 6.08, 19.74], [-6.46, 4.58, 19.73], [2.14, 9.07, 21.8], [0.01, 7.57, 21.91], [-0.0, 6.21, 24.21], [2.15, 10.59, 24.02], [4.3, 5.62, 7.38], [-2.15, 4.4, 6.66], [-2.15, 3.06, 8.92], [4.3, 7.61, 9.02], [-4.3, 6.07, 11.17], [-2.15, 4.55, 11.12], [-2.15, 3.04, 13.29], [4.3, 7.61, 13.29], [4.3, 6.09, 15.44], [-2.15, 4.56, 15.44], [-2.15, 3.04, 17.59], [4.3, 7.61, 17.59], [4.3, 6.11, 19.75], [-2.15, 4.58, 19.73], [-2.16, 3.1, 21.9], [4.32, 7.62, 21.91], [4.3, 6.18, 24.14], [-2.14, 4.63, 24.02], [-4.47, 8.72, 45.07], [0.01, 2.6, 45.08], [-1.9, 4.11, 45.18], [-0.13, 9.47, 44.81], [2.08, 4.06, 44.98], [2.16, 10.18, 45.06], [-4.17, 4.96, 44.78], [-2.49, 10.21, 44.85], [4.02, 5.56, 44.53], [-0.01, 5.54, 44.49], [-4.51, 7.06, 43.19], [2.36, 8.58, 43.13], [-2.21, 2.84, 43.05], [-6.76, 5.62, 43.08], [-0.04, 1.27, 42.9], [-0.03, 7.52, 42.97], [6.65, 5.69, 42.83], [2.15, 2.74, 42.74], [-2.43, 8.54, 42.79], [4.47, 7.17, 42.71], [-0.15, 5.74, 41.08], [-4.21, 5.73, 41.03], [2.34, 10.2, 40.99], [4.12, 5.38, 40.85], [-2.19, 10.2, 40.81], [-2.19, 4.12, 40.8], [0.12, 8.97, 40.75], [1.89, 4.14, 40.64], [-0.19, 2.5, 40.6], [4.34, 8.64, 40.55], [-0.25, 7.17, 38.92], [6.63, 5.79, 38.86], [-6.55, 5.42, 38.86], [-2.48, 8.63, 38.8], [-4.35, 6.9, 38.72], [4.26, 6.88, 38.72], [2.38, 2.55, 38.65], [-2.14, 5.42, 38.59], [1.88, 5.8, 38.58], [0.16, 1.08, 38.53], [4.17, 8.64, 36.9], [0.09, 8.58, 36.84], [-1.99, 10.23, 36.82], [-0.19, 2.87, 36.69], [2.1, 10.22, 36.63], [2.1, 4.13, 36.63], [4.4, 5.39, 36.56], [-2.41, 4.12, 36.44], [-4.49, 5.76, 36.41], [0.04, 11.79, 36.35], [4.05, 7.18, 34.72], [2.33, 2.46, 34.67], [-2.26, 8.93, 34.67], [1.83, 5.72, 34.61], [-0.05, 7.45, 34.53], [-0.05, 1.39, 34.53], [-1.92, 5.71, 34.45], [2.15, 8.93, 34.39], [-2.42, 2.46, 34.39], [-4.15, 7.17, 34.34], [-0.13, 11.8, 32.71], [4.4, 5.76, 32.65], [2.31, 4.12, 32.63], [-4.49, 5.39, 32.49], [-2.2, 4.13, 32.43], [-2.2, 10.22, 32.43], [0.09, 2.87, 32.37], [1.9, 10.23, 32.24], [-0.19, 8.59, 32.21], [-4.26, 8.64, 32.16], [-0.25, 1.08, 30.52], [-1.95, 5.8, 30.47], [2.03, 5.44, 30.5], [-2.48, 2.56, 30.4], [4.25, 6.91, 30.37], [-4.33, 6.88, 30.32], [2.39, 8.63, 30.29], [6.45, 5.44, 30.23], [-6.71, 5.8, 30.21], [0.17, 7.19, 30.15], [-4.43, 8.66, 28.52], [0.08, 2.51, 28.48], [-1.96, 4.15, 28.42], [-0.14, 8.96, 28.29], [2.09, 4.1, 28.3], [2.16, 10.22, 28.26], [-4.15, 5.41, 28.16], [-2.4, 10.19, 28.12], [4.04, 5.78, 28.06], [0.06, 5.73, 27.94], [-4.52, 7.24, 26.28], [2.28, 8.63, 26.18], [-2.24, 2.93, 26.2], [-6.76, 5.89, 26.51], [-0.04, 1.42, 26.09], [-0.0, 7.49, 26.16], [6.6, 5.92, 26.43], [2.14, 2.89, 26.03], [-2.29, 8.59, 26.03], [4.47, 7.35, 26.14]], "relaxed_positions_A": [[-4.31, 5.62, 7.38], [-2.15, 10.49, 6.66], [-2.15, 9.14, 8.92], [-4.31, 7.61, 9.02], [4.3, 6.07, 11.17], [-2.15, 10.63, 11.12], [-2.15, 9.13, 13.29], [-4.3, 7.61, 13.29], [-4.3, 6.09, 15.44], [-2.15, 10.65, 15.44], [-2.15, 9.13, 17.59], [-4.3, 7.61, 17.59], [-4.3, 6.11, 19.77], [6.45, 4.58, 19.72], [-2.14, 9.04, 21.75], [-4.33, 7.6, 21.95], [-4.32, 6.14, 24.19], [-2.16, 10.58, 23.94], [-0.01, 11.7, 7.38], [2.15, 4.4, 6.66], [2.15, 3.06, 8.92], [-0.0, 1.53, 9.02], [0.0, 6.07, 11.17], [2.15, 4.55, 11.12], [2.15, 3.04, 13.29], [0.0, 1.52, 13.29], [0.0, 0.0, 15.44], [2.15, 4.56, 15.44], [2.15, 3.04, 17.59], [0.0, 1.52, 17.59], [-0.0, 0.01, 19.75], [2.16, 4.58, 19.71], [2.15, 3.08, 21.87], [-0.01, 1.55, 21.89], [-0.0, 0.08, 24.05], [2.15, 4.66, 23.95], [-0.01, 5.62, 7.38], [2.15, 10.49, 6.66], [2.15, 9.14, 8.92], [-0.0, 7.61, 9.02], [0.0, 12.16, 11.17], [2.15, 10.63, 11.12], [2.15, 9.13, 13.29], [0.0, 7.61, 13.29], [0.0, 6.09, 15.44], [2.15, 10.65, 15.44], [2.15, 9.13, 17.59], [0.0, 7.61, 17.59], [0.0, 6.08, 19.74], [-6.46, 4.59, 19.73], [2.14, 9.06, 21.79], [0.0, 7.57, 21.9], [-0.0, 6.22, 24.22], [2.15, 10.59, 24.01], [4.3, 5.62, 7.38], [-2.15, 4.4, 6.66], [-2.15, 3.06, 8.92], [4.3, 7.61, 9.02], [-4.3, 6.07, 11.17], [-2.15, 4.55, 11.12], [-2.15, 3.04, 13.29], [4.3, 7.61, 13.29], [4.3, 6.09, 15.44], [-2.15, 4.56, 15.44], [-2.15, 3.04, 17.59], [4.3, 7.61, 17.59], [4.3, 6.11, 19.76], [-2.16, 4.58, 19.73], [-2.16, 3.1, 21.9], [4.32, 7.62, 21.91], [4.31, 6.18, 24.15], [-2.14, 4.64, 24.02], [-4.46, 8.72, 45.1], [0.02, 2.59, 45.11], [-1.89, 4.11, 45.22], [-0.12, 9.46, 44.84], [2.09, 4.05, 45.01], [2.16, 10.18, 45.09], [-4.16, 4.96, 44.81], [-2.48, 10.21, 44.88], [4.03, 5.56, 44.56], [-0.0, 5.53, 44.52], [-4.5, 7.06, 43.22], [2.37, 8.58, 43.16], [-2.2, 2.83, 43.08], [-6.75, 5.62, 43.11], [-0.03, 1.27, 42.93], [-0.02, 7.51, 43.0], [6.66, 5.68, 42.86], [2.16, 2.73, 42.77], [-2.42, 8.53, 42.82], [4.48, 7.17, 42.74], [-0.14, 5.73, 41.11], [-4.2, 5.72, 41.06], [2.34, 10.19, 41.02], [4.13, 5.38, 40.88], [-2.18, 10.19, 40.84], [-2.18, 4.12, 40.83], [0.13, 8.97, 40.78], [1.9, 4.14, 40.67], [-0.18, 2.5, 40.63], [4.35, 8.63, 40.58], [-0.24, 7.17, 38.95], [6.64, 5.79, 38.89], [-6.54, 5.41, 38.89], [-2.47, 8.63, 38.83], [-4.34, 6.89, 38.75], [4.27, 6.87, 38.75], [2.39, 2.54, 38.68], [-2.13, 5.42, 38.62], [1.89, 5.79, 38.61], [0.17, 1.08, 38.56], [4.18, 8.64, 36.93], [0.1, 8.58, 36.87], [-1.99, 10.22, 36.85], [-0.18, 2.86, 36.72], [2.11, 10.21, 36.66], [2.11, 4.13, 36.66], [4.4, 5.39, 36.59], [-2.4, 4.12, 36.47], [-4.48, 5.76, 36.44], [0.05, 11.79, 36.38], [4.06, 7.18, 34.75], [2.33, 2.46, 34.7], [-2.25, 8.92, 34.7], [1.84, 5.71, 34.64], [-0.04, 7.44, 34.56], [-0.04, 1.38, 34.56], [-1.92, 5.71, 34.48], [2.16, 8.93, 34.42], [-2.41, 2.46, 34.42], [-4.14, 7.17, 34.37], [-0.13, 11.79, 32.74], [4.4, 5.76, 32.68], [2.32, 4.11, 32.66], [-4.48, 5.39, 32.52], [-2.19, 4.13, 32.46], [-2.19, 10.21, 32.46], [0.1, 2.87, 32.4], [1.9, 10.23, 32.27], [-0.18, 8.58, 32.24], [-4.26, 8.63, 32.19], [-0.26, 1.07, 30.55], [-1.94, 5.79, 30.49], [2.04, 5.42, 30.52], [-2.48, 2.55, 30.42], [4.26, 6.89, 30.38], [-4.32, 6.87, 30.35], [2.4, 8.63, 30.3], [6.45, 5.42, 30.24], [-6.71, 5.8, 30.23], [0.18, 7.18, 30.17], [-4.43, 8.65, 28.54], [0.09, 2.5, 28.5], [-1.95, 4.14, 28.44], [-0.14, 8.96, 28.3], [2.09, 4.09, 28.31], [2.16, 10.22, 28.27], [-4.15, 5.39, 28.17], [-2.41, 10.18, 28.12], [4.04, 5.77, 28.06], [0.07, 5.72, 27.94], [-4.53, 7.24, 26.3], [2.29, 8.62, 26.18], [-2.22, 2.94, 26.2], [-6.75, 5.88, 26.52], [-0.03, 1.41, 26.1], [-0.01, 7.5, 26.17], [6.6, 5.91, 26.43], [2.14, 2.89, 26.03], [-2.3, 8.57, 26.02], [4.48, 7.35, 26.16]], "largest_force_eV_per_A": 0.018}, "run_times": ["structure search with the learned potential PET-MAD and D3 (172 atoms): 287 s on 16 vCPUs (Intel Xeon).", "r²SCAN+rVV10 potentials and edges of a bulk crystal in our DFT code, 2 runs (2 to 40 atoms): 4 to 16 s each on 16 vCPUs (AMD EPYC, Intel Xeon).", "HSE06 band edges of a bulk crystal in our DFT code, 2 runs (2 to 40 atoms): 26 to 53 s each on 16 vCPUs (Intel Xeon).", "r²SCAN+rVV10 relaxation of a slab in our DFT code, 5 runs (72 to 172 atoms): 55 to 314 s each on 16 vCPUs (AMD EPYC, Intel Xeon).", "r²SCAN+rVV10 single point of a slab in our DFT code, 5 runs (72 to 172 atoms): 28 to 167 s each on 16 vCPUs (AMD EPYC)."]}